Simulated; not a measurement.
{"property": "wetting of a surface by a metal: the energies of its first pseudomorphic layers", "metal": "Ru", "substrate": "Nb(100)", "series": ["Whole layers on Nb(100), by the metal", "Whole layers of Ru, by the substrate"], "slab": "The slab was cut from the bulk crystal, and its lowest 2 atoms are held. Its cell has 10 atoms.", "method": "Plane-wave PAW DFT, with a dipole correction, a 15×15 k-mesh and 0.15 eV of Gaussian smearing, from which the energies are extrapolated to none. r²SCAN+rVV10 (cutoff 450 eV) chose the structures. PBEsol (420 eV), rev-vdW-DF2 (420 eV) and RPBE (420 eV) relaxed those again wherever they give a value, with no wider search. Each of these has its own lattice constant. In the DFT code each final energy had a search for lower electronic states with collinear spins, which doesn't try every magnetic order. There is no spin–orbit, zero-point or thermal term, and no vibrations were calculated. The free atom is in each method's lowest state, which needn't be the real atom's.", "search": "Each layer has one atom in the face's smallest cell. It was relaxed from each deep hollow of the best stack so far. Each method then relaxed the best again from a shifted start with no symmetry, while the other places may be saddles. The buried layer began as the first, with its atom and the substrate's top one swapped. The face's smallest cell allows nothing with a longer period, such as a slightly denser or looser layer, a dislocation, a ripple, or an alloy or antiferromagnetic order within a layer, any of which could lie lower. The clean face is unreconstructed too, which favours wetting where the real one reconstructs.", "definitions": "A layer's energy is the best stack's with it less the best without it, for each atom, over the unstrained bulk metal. If the first is negative, a whole layer is lower than large islands on this bare surface, so the metal wets it in equilibrium. If it's positive, this pseudomorphic layer alone doesn't wet.", "known_errors": "This method missed our own mark against measurements. In r²SCAN+rVV10 the first layer's sign gave the observed growth in 29 of 35 pairs, and wrongly said 'wets' in 1 and 'does not wet' in 5, while guessing that metals alone are wetted gets 29. Most of the latter misses are cobalt's. Real growth needn't be in equilibrium, and no nitride or carbide was among those pairs. On twelve of their own faces, metals' layers, which should be zero, were within 0.04 eV of it (about 1% of their cohesive energies). The smallest cell can hold a layer that isn't stable. Growing a stack layer by layer can miss a lower one. ", "layers'_energies_over_the_bulk_metal_eV": {"layer 1": {"r²SCAN+rVV10": -0.55, "PBEsol": -0.47, "rev-vdW-DF2": -0.53, "RPBE": -0.61}, "layer 2": {"r²SCAN+rVV10": 0.95, "PBEsol": 0.92, "rev-vdW-DF2": 0.89, "RPBE": 0.85}, "layer 3": {"r²SCAN+rVV10": 0.48, "PBEsol": 0.68, "rev-vdW-DF2": 0.63, "RPBE": 0.59}}, "agreement_on_the_sign": {"layer 1": "all 4 methods agree", "layer 2": "all 4 methods agree", "layer 3": "all 4 methods agree"}, "first_layer's_change_of_the_surface_energy_J_per_m2": {"r²SCAN+rVV10": -0.81, "PBEsol": -0.7, "rev-vdW-DF2": -0.78, "RPBE": -0.88}, "first_layer's_binding_against_free_atoms_eV": {"r²SCAN+rVV10": 7.22, "PBEsol": 8.23, "rev-vdW-DF2": 7.69, "RPBE": 6.59}, "first_layer_buried_under_the_substrate's_top_layer_over_lying_on_it_eV": {"r²SCAN+rVV10": 0.28, "PBEsol": 0.27, "rev-vdW-DF2": 0.3, "RPBE": 0.37}, "free_atom's_unpaired_electrons": {"r²SCAN+rVV10": 4.0, "PBEsol": 4.0, "rev-vdW-DF2": 4.0, "RPBE": 4.0}, "bulk_metal_cohesive_energy_eV": {"r²SCAN+rVV10": 6.67, "PBEsol": 7.77, "rev-vdW-DF2": 7.16, "RPBE": 5.98}, "in_r²SCAN+rVV10": {"surface_cell_ang": [[3.294, 0.0], [0.0, 3.294]], "bulk_metal": "hcp, with a = 2.697 Å and c = 4.253 Å", "principal_strains_of_the_layers_percent": {"against bcc (100) at the same volume per atom": [10.1, 10.1]}, "clean_slab": {"work_function_eV": 3.65}, "with 1 layer": {"neighbours_beneath_from_the_first_layer_up": ["4 Nb at 2.61 Å and 1 Nb at 2.96 Å, and straight above Nb at a depth of 2.96 Å"], "bader_charges_from_the_first_layer_up_e": [-0.94], "Hirshfeld_moments_from_the_first_layer_up_muB": [0.0], "top_layer's_d_band_centre_within_-10_to_8_eV_of_the_Fermi_level_eV": -1.11, "work_function_eV": 4.07, "atoms_ang": ["Nb 0.000 0.000 2.000", "Nb 1.647 1.647 3.647", "Nb 0.000 0.000 5.243", "Nb 1.648 1.648 6.950", "Nb 0.001 0.001 8.579", "Nb 1.649 1.649 10.213", "Nb 0.002 0.002 11.890", "Nb 1.650 1.650 13.528", "Nb 0.004 0.004 15.092", "Nb 1.651 1.651 16.878", "Ru 3.298 3.298 18.054"]}, "with 2 layers": {"neighbours_beneath_from_the_first_layer_up": ["4 Nb at 2.80 Å and 1 Nb at 3.26 Å, and straight above Nb at a depth of 3.26 Å", "1 Nb at 2.50 Å and 4 Ru at 2.52 Å, and straight above Nb at a depth of 2.50 Å"], "bader_charges_from_the_first_layer_up_e": [-0.48, -0.24], "Hirshfeld_moments_from_the_first_layer_up_muB": [0.0, 0.0], "top_layer's_d_band_centre_within_-10_to_8_eV_of_the_Fermi_level_eV": -1.45, "work_function_eV": 4.8, "atoms_ang": ["Nb 0.000 0.000 2.000", "Nb 1.647 1.647 3.647", "Nb -0.001 -0.001 5.244", "Nb 1.646 1.646 6.951", "Nb -0.001 -0.001 8.582", "Nb 1.646 1.646 10.213", "Nb -0.001 -0.001 11.883", "Nb 1.646 1.646 13.528", "Nb -0.001 -0.001 15.124", "Nb 1.646 1.646 16.829", "Ru 3.293 3.293 18.381", "Ru 4.940 4.940 19.332"]}, "with 3 layers": {"neighbours_beneath_from_the_first_layer_up": ["4 Nb at 2.72 Å and 1 Nb at 3.14 Å, and straight above Nb at a depth of 3.14 Å", "4 Ru at 2.77 Å and 1 Nb at 2.91 Å, and straight above Nb at a depth of 2.91 Å", "4 Ru at 2.55 Å and 1 Ru at 2.56 Å, and straight above Ru at a depth of 2.56 Å"], "bader_charges_from_the_first_layer_up_e": [-0.63, -0.07, -0.07], "Hirshfeld_moments_from_the_first_layer_up_muB": [0.68, 0.95, 0.99], "top_layer's_d_band_centre_within_-10_to_8_eV_of_the_Fermi_level_eV": -1.37, "work_function_eV": 4.19, "atoms_ang": ["Nb 0.000 0.000 2.000", "Nb 1.647 1.647 3.647", "Nb 0.000 0.000 5.242", "Nb 1.648 1.648 6.950", "Nb 0.003 0.003 8.577", "Nb 1.651 1.651 10.214", "Nb 0.005 0.005 11.886", "Nb 1.653 1.653 13.524", "Nb 0.006 0.006 15.129", "Nb 1.653 1.653 16.865", "Ru 3.300 3.300 18.265", "Ru 4.946 4.946 19.770", "Ru 6.593 6.593 20.821"]}, "with the buried layer": {"top_atoms_ang": ["Nb 1.649 1.649 13.482", "Nb 0.002 0.002 15.089", "Ru 1.649 1.649 16.742", "Nb 3.293 3.293 18.004"]}}, "run_times": ["r²SCAN+rVV10 relaxation of a bulk metal in the DFT code, 2 runs (1 to 2 atoms): 10 to 12 s each on 8 vCPUs (AMD EPYC).", "r²SCAN+rVV10 relaxation of a clean slab (10 atoms): 132 s on 16 vCPUs (AMD EPYC).", "r²SCAN+rVV10 relaxation of whole layers, with the search for lower states, in the DFT code, 4 runs (11 to 13 atoms): 174 to 654 s each on 8 vCPUs (AMD EPYC).", "r²SCAN+rVV10 relaxation of whole layers from a shifted start, with no symmetry, in the DFT code, 8 runs (11 to 13 atoms): 93 to 399 s each on 8 vCPUs (AMD EPYC).", "PBEsol relaxation of a bulk metal in the DFT code, 2 runs (1 to 2 atoms): 8 s each on 8 vCPUs (AMD EPYC).", "PBEsol relaxation of a clean slab (10 atoms): 10 s on 16 vCPUs (AMD EPYC).", "PBEsol relaxation of whole layers, with the search for lower states, in the DFT code, 4 runs (11 to 13 atoms): 80 to 159 s each on 8 vCPUs (AMD EPYC).", "PBEsol relaxation of whole layers from a shifted start, with no symmetry, in the DFT code, 4 runs (11 to 13 atoms): 80 to 98 s each on 8 vCPUs (AMD EPYC, Intel Xeon).", "rev-vdW-DF2 relaxation of a bulk metal in the DFT code, 2 runs (1 to 2 atoms): 9 s each on 8 vCPUs (AMD EPYC).", "rev-vdW-DF2 relaxation of a clean slab (10 atoms): 12 s on 16 vCPUs (AMD EPYC).", "rev-vdW-DF2 relaxation of whole layers, with the search for lower states, in the DFT code, 4 runs (11 to 13 atoms): 89 to 180 s each on 8 vCPUs (AMD EPYC).", "rev-vdW-DF2 relaxation of whole layers from a shifted start, with no symmetry, in the DFT code, 4 runs (11 to 13 atoms): 63 to 106 s each on 8 vCPUs (AMD EPYC).", "RPBE relaxation of a bulk metal in the DFT code, 2 runs (1 to 2 atoms): 8 s each on 8 vCPUs (AMD EPYC).", "RPBE relaxation of a clean slab (10 atoms): 11 s on 16 vCPUs (AMD EPYC).", "RPBE relaxation of whole layers, with the search for lower states, in the DFT code, 4 runs (11 to 13 atoms): 92 to 215 s each on 8 vCPUs (AMD EPYC).", "RPBE relaxation of whole layers from a shifted start, with no symmetry, in the DFT code, 4 runs (11 to 13 atoms): 63 to 354 s each on 8 vCPUs (AMD EPYC).", "r²SCAN+rVV10 single point of a clean slab, with the search for lower states, in the DFT code (10 atoms): 108 s on 16 vCPUs (AMD EPYC).", "r²SCAN+rVV10 states of a free atom in the DFT code (1 atoms): 40 s on 8 vCPUs (AMD EPYC).", "PBEsol single point of a clean slab, with the search for lower states, in the DFT code (10 atoms): 41 s on 16 vCPUs (AMD EPYC).", "PBEsol states of a free atom in the DFT code (1 atoms): 14 s on 8 vCPUs (AMD EPYC).", "rev-vdW-DF2 single point of a clean slab, with the search for lower states, in the DFT code (10 atoms): 47 s on 16 vCPUs (AMD EPYC).", "rev-vdW-DF2 states of a free atom in the DFT code (1 atoms): 24 s on 8 vCPUs (AMD EPYC).", "RPBE single point of a clean slab, with the search for lower states, in the DFT code (10 atoms): 49 s on 16 vCPUs (AMD EPYC).", "RPBE states of a free atom in the DFT code (1 atoms): 16 s on 8 vCPUs (AMD EPYC)."]}